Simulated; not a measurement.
{"formula": "YAuIn3", "space_group": "I4mm", "property": "plasma frequency and Fermi velocity", "method": {"name": "r²SCAN", "program": "The DFT code and BoltzTraP2 26.3.1", "known_error": "In our tests on 28 metals, its plasma frequencies missed the measured ones by 13% in the median and were mostly too high, most of all in the magnets Fe and FeSn, at 1.7 and 2.6 times the measured."}, "notes": ["BoltzTraP2 interpolated the bands from 161 irreducible k-points. The sums over the Fermi surface are at 300 K, without spin–orbit coupling. The plasma frequency is Drude's, unscreened. All electrons are taken to have one mean free path λ, which isn't calculated. Correlations that make electrons heavier are left out."], "structure": {"cell": {"a": 4.418, "c": 12.465}, "sites": [["Y", "2a", 0, 0, 0], ["Au", "2a", 0, 0, 0.4134], ["In", "2a", 0, 0, 0.6226], ["In", "4b", 0, 0.5, 0.2773]], "relaxed_in": "r²SCAN", "starting_structure": "a guess, made by putting other elements into a known structure and scaling its cell"}, "values": {"plasma_frequency_eV": 4.0, "rms_fermi_velocity_1e5_m_per_s": 8.1, "resistivity_times_mean_free_path_1e-16_ohm_m2": 27.1, "lowest_plasma_frequency_eV": 2.46, "highest_plasma_frequency_eV": 4.58, "resistivity_times_mean_free_path_along_best_axis_1e-16_ohm_m2": 20.9, "resistivity_times_mean_free_path_along_worst_axis_1e-16_ohm_m2": 65.8}, "ground_state": {"method": "r²SCAN", "program": "dft", "energy_above_hull_meV_per_atom": 113, "magnetic_order": "none"}, "notes_on_the_results": {"notes": ["The plasma frequency is 4.58 eV in the ab plane and 2.46 along c, with a root mean square of 4.00. On their own k-mesh, these sums have 0.23 states per eV and atom at the Fermi level.", "The resistivity times λ is 20.9 × 10⁻¹⁶ Ω m² in the ab plane and 65.8 along c, with a harmonic mean of 27.1."]}, "run_times": {"this_property": ["r²SCAN single point with band energies, 3 runs (5 atoms, 400 k-points): from 11 s (bands at 65 k-points) to 23 s (bands at 320 k-points) on 4 vCPUs (AMD EPYC), summing to 57 s.", "BoltzTraP2, band interpolation and Boltzmann transport, 2 runs (5 atoms, 3 bands): 7 s (161 irreducible k-points) and 8 s (65 irreducible k-points) on 4 vCPUs (AMD EPYC).", "Together these used 4.8 vCPU-minutes."]}}